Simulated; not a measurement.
{"material": "I4/mmm TiH₂(101) on I4/mmm Ca₄Bi₂O(001)", "family": "metals on semiconductors and insulators", "design": {"substrate": "Ca4Bi2O", "film": "TiH2", "fit": 1}, "method": "One abrupt interface between two stoichiometric slabs in vacuum, at 0 K, with the film strained to the substrate. Indices are on the axes of each space group's standard setting. Each crystal was relaxed beforehand in r²SCAN+rVV10 in VASP. The learned potential PET-MAD ranked its faces and endings, and with D3 chose the arrangement, and but for magnetic metals and some other magnets set the film's thinning and inner displacements and each slab's far face, which DFT holds as they are. r²SCAN+rVV10 in our DFT code (PAW, 480 eV, dipole correction) relaxed up to 6 Å on each side of the interface, and the same atoms of each slab alone, for up to three pairs of endings. The values are those of the pair with the highest work of separation less the cost of its two cuts, which is the potential's less what the bare slabs gain in DFT. Band edges are those of the unstrained bulk crystals in HSE06, plus any spin–orbit shift from r²SCAN in VASP, lined up by the atoms' potentials in each slab's middle, and followed to the interface along any field there.", "check_against_measurements": {"summary": "The barriers were compared with published measurements on 249 pairs, whatever face was measured and with a pair's two barriers related by its measured gap, and were 0.45 eV off for electrons and 0.53 for holes (root mean square), with the largest misses on wide gaps. Their differences between two substrates under one metal beat predicting none, though for electrons only narrowly without the gaps of over 5 eV, but those between two metals on one substrate didn't: they were 0.44 eV off against 0.38, though 70% of those measured at 0.2 eV or more had the right sign. The works were compared with those of 62 pairs, mostly from liquid drops on ceramics or glass and then raised by 28% (the median by which the solid metals' calculated surface energies exceed their liquids' measured surface tensions), and were 0.76 J/m² too high on average, most of all on nitrides, SiC and diamond, and their differences were worse than predicting none (1.04 against 0.54 J/m²). The dipole is unchecked. Where two metals' barriers were calculated to differ by 0.65 eV or more, the measured difference was typically a third of that, so a ranking of metals is the calculation's, and may not hold in real contacts. The 25 electron barriers that were calculated at 0.6 eV or less, with 1.5 eV or more for holes, were 0.5 eV too low on average. About a fifth of the library was added after this comparison: most of its magnets, ordered alloys and semimetals, every crystal of over 24 atoms, and those with Pr, Nd or a noble gas. Eleven electron barriers with those metals, seven of them Cr's, were then 0.77 eV off, or 0.43 without Cr on BN, which was 2.2 eV too low. Three more were stopped unfinished.", "properties": {"electron barrier": {"bar": "missed, with an error in a change of substrate of 0.63 eV, against a bar of 0.40 and 1.31 for predicting no change", "least_change_taken_as_resolved": "0.65 eV"}, "hole barrier": {"bar": "missed, with an error in a change of substrate of 0.80 eV, against a bar of 0.40 and 1.71 for predicting no change", "least_change_taken_as_resolved": "0.8 eV"}}, "failed": {"a barrier's change between two metals on one substrate": "an error of 0.44 eV, against a bar of 0.40 and 0.38 for predicting no change", "work of separation": "an error in a change of 1.04 J/m², against a bar of 0.45 and 0.54 for predicting no change"}}, "known_limit": "Against measurements of liquid metals on crystals with a gap, this method's works of separation did worse than predicting no change. They are those of ideal, clean faces, and can be many times the measured ones, above all on diamond, SiC and nitrides. Our DFT code often warns that a k-mesh, which is shifted off Γ, lacks the crystal's symmetry. For 107 bulk crystals with that warning, the HSE06 gaps were within 0.1 eV of VASP's. Its effect on the slabs is untested.", "warnings": ["Nothing tests how far the two crystals would react in time, or whether this interface could be grown. Other faces, endings or oxygen contents can give very different values."], "substrate": {"formula": "Ca4Bi2O", "space_group": "I4/mmm", "lattice_lengths_A": [4.722, 4.722, 16.466], "face": "(001)", "cells_in_the_ending": 1, "outer_planes_before_relaxing": "Ca, Bi at 0.4 Å, Ca₂O at 2.7 Å", "on_the_relaxed_bare_face": "each element's outermost atom lies at a depth of 0.0 Å for Ca, 0.2 Å for Bi and 2.5 Å for O", "hse06_gap_eV": 0.92, "r2scan_rvv10_gap_without_spin_orbit_coupling_eV": 1.15, "spin_orbit_coupling_included": true, "bare_ionisation_energy_eV": 3.52, "bare_electron_affinity_eV": 2.6}, "film": {"formula": "TiH2", "space_group": "I4/mmm", "lattice_lengths_A": [3.194, 3.194, 4.168], "face": "(101)", "cells_in_the_ending": 1, "outer_planes_before_relaxing": "H, Ti at 0.6 Å, H at 1.3 Å, H at 2.5 Å", "on_the_relaxed_bare_face": "each element's outermost atom lies at a depth of 0.0 Å for H and 0.9 Å for Ti", "note": "The lattice lengths are the unstrained crystal's, and the bare levels the strained film's.", "bare_work_function_eV": 4.17}, "fit": "8 cells of TiH₂(101) on 3 of Ca₄Bi₂O(001), with [010] along [1-10], in 66.9 Å² and 159 atoms; the film is strained by +4.5% and −4.6% in the plane and +0.2% along its normal", "values": {"electron_barrier_eV": 0.54, "hole_barrier_eV": 0.38, "work_of_separation_J_per_m2": 0.77, "shortest_distance_across_A": 2.29, "interface_dipole_eV": 1.02}, "standard_errors": {}, "definitions": {"electron_barrier_eV": "The substrate's conduction edge less the Fermi level.", "hole_barrier_eV": "The Fermi level less the substrate's valence edge.", "work_of_separation_J_per_m2": "The energy to part the interface into two relaxed slabs, with the film still strained.", "shortest_distance_across_A": "The shortest distance between an atom of the substrate and one of the film.", "interface_dipole_eV": "How far joining raises the film's levels against the substrate's, from where a common vacuum level puts them."}, "search": ["the learned potential PET-MAD, with D3's dispersion, relaxed 32 placings, and has a work of separation of 0.92 J/m² for this one", "Ca₄Bi₂O ends, before relaxing and in one cell of its face, in Ca, Bi at 0.4 Å, Ca₂O at 2.7 Å", "TiH₂ ends, before relaxing and in one cell of its face, in H, Ti at 0.6 Å, H at 1.3 Å, H at 2.5 Å"], "other_endings": [], "bonding": "shortest distance across 2.29 Å (H–Ca, the film's atom first); contacts within 1.17 times their covalent radii and 0.7 Å of both atoms' shortest: H–Ca 3.0 per nm² at 2.29–2.33 Å, Ti–Bi 4.5 per nm² at 3.27–3.29 Å", "structure": {"cell_A": [[4.722, 4.722, 0.0], [-9.444, 4.722, 0.0], [0.0, 0.0, 46.08]], "symbols": "Ca Bi Ca Ca O Bi Ca Ca Bi Ca Ca O Bi Ca Ca Bi Ca Ca O Bi Ca Ca Bi Ca Ca O Bi Ca Ca Bi Ca Ca O Bi Ca Ca Bi Ca Ca O Bi Ca Ca Bi Ca Ca O Bi Ca Ca Bi Ca Ca O Bi Ca Ca Bi Ca Ca O Bi Ca H Ti H H Ti H H Ti H H Ti H H Ti H H Ti H H Ti H H Ti H H Ti H H Ti H H Ti H H Ti H H Ti H H Ti H H Ti H H Ti H H Ti H H Ti H H Ti H H Ti H H Ti H H Ti H H Ti H H Ti H H Ti H H Ti H H Ti H H Ti H H Ti H H Ti H H Ti H H Ti H", "substrate_atoms": 63, "positions_from_the_learned_potential_A": [[-4.72, 4.72, 6.61], [-2.37, 7.08, 6.75], [-2.36, 4.72, 9.13], [-4.72, 7.08, 9.14], [-4.72, 4.72, 9.07], [-2.36, 7.08, 11.45], [-4.72, 4.72, 11.82], [-2.36, 7.08, 14.68], [-4.72, 4.72, 15.05], [-4.72, 7.08, 17.37], [-2.36, 4.72, 17.37], [-2.36, 7.08, 17.37], [-4.72, 4.72, 19.69], [-2.36, 7.08, 20.06], [-4.72, 4.72, 22.92], [-2.36, 7.08, 23.29], [-2.35, 4.74, 25.57], [-4.72, 7.08, 25.58], [-4.71, 4.73, 25.6], [-2.32, 7.13, 27.87], [-4.72, 4.69, 28.17], [4.72, 4.72, 6.61], [2.36, 2.36, 6.75], [-7.09, 4.72, 9.13], [-0.0, 2.36, 9.14], [-4.72, 9.44, 9.07], [2.36, 2.36, 11.45], [0.0, 0.0, 11.82], [2.36, 2.36, 14.68], [0.0, 0.0, 15.05], [-0.0, 2.36, 17.37], [-7.08, 4.72, 17.37], [2.36, 2.36, 17.37], [0.0, 0.0, 19.69], [2.36, 2.36, 20.06], [0.0, 0.0, 22.92], [2.36, 2.36, 23.29], [-7.08, 4.72, 25.56], [-0.02, 2.35, 25.58], [4.71, 4.71, 25.63], [-7.11, 7.04, 27.92], [4.7, 4.71, 28.15], [-0.0, 4.72, 6.61], [-2.37, 2.36, 6.75], [2.36, 4.72, 9.13], [-0.0, 7.08, 9.14], [-0.0, 4.72, 9.07], [-2.36, 2.36, 11.45], [-0.0, 4.72, 11.82], [-2.36, 2.36, 14.68], [-0.0, 4.72, 15.05], [-0.0, 7.08, 17.37], [2.36, 4.72, 17.37], [-2.36, 2.36, 17.37], [-0.0, 4.72, 19.69], [-2.36, 2.36, 20.06], [-0.0, 4.72, 22.92], [-2.36, 2.36, 23.29], [2.35, 4.7, 25.57], [-4.71, 2.37, 25.55], [0.0, 4.72, 25.63], [-2.36, 2.37, 27.91], [0.01, 4.74, 28.17], [3.3, 5.16, 39.47], [-4.92, 8.66, 38.67], [-2.49, 1.51, 38.08], [-4.89, 8.63, 36.83], [-2.46, 1.47, 36.16], [3.51, 4.94, 35.54], [-2.42, 1.41, 34.27], [3.55, 4.89, 33.67], [-4.63, 8.36, 33.08], [3.59, 4.85, 31.78], [-0.52, 1.83, 31.08], [-2.18, 1.1, 30.48], [-5.55, 6.93, 39.47], [-4.33, 5.71, 38.67], [2.82, 3.28, 38.08], [-4.3, 5.67, 36.83], [2.85, 3.24, 36.16], [-5.34, 6.71, 35.54], [2.89, 3.19, 34.28], [-5.32, 6.65, 33.68], [-4.06, 5.39, 33.09], [-5.3, 6.59, 31.79], [-4.59, 8.29, 31.27], [-6.22, 7.73, 30.52], [0.35, 5.75, 39.47], [1.57, 4.53, 38.67], [-0.72, 6.82, 38.08], [1.6, 4.49, 36.83], [-0.69, 6.79, 36.16], [0.56, 5.53, 35.54], [-0.63, 6.71, 34.27], [0.62, 5.47, 33.64], [1.86, 4.22, 32.98], [0.65, 5.43, 31.73], [-3.42, 2.39, 30.95], [-0.43, 6.36, 30.32], [0.94, 2.8, 39.47], [-7.28, 6.3, 38.67], [-0.13, 3.87, 38.08], [-7.25, 6.26, 36.83], [-0.1, 3.84, 36.16], [1.15, 2.58, 35.54], [-0.04, 3.75, 34.28], [1.2, 2.51, 33.62], [-6.99, 5.99, 32.9], [1.22, 2.45, 31.67], [1.91, 4.16, 31.11], [0.13, 3.64, 30.34], [-7.91, 4.57, 39.47], [-6.69, 3.35, 38.67], [0.46, 0.92, 38.08], [-1.94, 8.04, 36.83], [0.49, 0.88, 36.16], [-7.7, 4.35, 35.54], [0.56, 0.81, 34.27], [-7.62, 4.29, 33.62], [-1.68, 7.75, 32.91], [-7.57, 4.26, 31.68], [-6.96, 5.99, 30.95], [-8.8, 5.23, 30.36], [-2.6, 6.34, 39.47], [-1.38, 5.12, 38.67], [-3.67, 7.41, 38.08], [-1.35, 5.08, 36.83], [-3.64, 7.38, 36.16], [-2.39, 6.12, 35.54], [-3.59, 7.32, 34.28], [-2.34, 6.07, 33.67], [-1.1, 4.81, 33.04], [-2.31, 6.04, 31.77], [-1.68, 7.68, 30.95], [-3.47, 7.03, 30.53], [-2.01, 3.39, 39.47], [-0.79, 2.17, 38.67], [-3.08, 4.46, 38.08], [-0.76, 2.13, 36.83], [-3.05, 4.43, 36.16], [-1.8, 3.17, 35.54], [-3.0, 4.34, 34.28], [-1.76, 3.09, 33.64], [-0.5, 1.85, 32.96], [-1.76, 3.06, 31.71], [-1.08, 4.77, 31.21], [-2.83, 4.23, 30.39], [-4.96, 3.98, 39.47], [-3.74, 2.76, 38.67], [-6.03, 5.05, 38.08], [-3.71, 2.72, 36.83], [-6.0, 5.02, 36.16], [-4.75, 3.76, 35.54], [-5.94, 4.93, 34.27], [-4.7, 3.66, 33.62], [-3.46, 2.43, 32.9], [-4.69, 3.59, 31.69], [-4.02, 5.35, 31.28], [-5.63, 4.76, 30.34]], "relaxed_positions_A": [[-4.72, 4.72, 6.61], [-2.37, 7.08, 6.75], [-2.36, 4.72, 9.13], [-4.72, 7.08, 9.14], [-4.72, 4.72, 9.07], [-2.36, 7.08, 11.45], [-4.72, 4.72, 11.82], [-2.36, 7.08, 14.68], [-4.72, 4.72, 15.05], [-4.72, 7.08, 17.37], [-2.36, 4.72, 17.37], [-2.36, 7.08, 17.37], [-4.72, 4.72, 19.69], [-2.36, 7.08, 20.06], [-4.72, 4.72, 22.92], [-2.36, 7.08, 23.29], [-2.35, 4.74, 25.57], [-4.71, 7.08, 25.58], [-4.71, 4.73, 25.53], [-2.34, 7.11, 27.85], [-4.73, 4.68, 28.21], [4.72, 4.72, 6.61], [2.36, 2.36, 6.75], [-7.09, 4.72, 9.13], [-0.0, 2.36, 9.14], [-4.72, 9.44, 9.07], [2.36, 2.36, 11.45], [0.0, 0.0, 11.82], [2.36, 2.36, 14.68], [0.0, 0.0, 15.05], [0.0, 2.36, 17.37], [-7.08, 4.72, 17.37], [2.36, 2.36, 17.37], [0.0, 0.0, 19.69], [2.36, 2.36, 20.06], [0.0, 0.0, 22.92], [2.36, 2.36, 23.29], [-7.08, 4.73, 25.55], [-0.01, 2.37, 25.58], [4.72, 4.72, 25.56], [-7.11, 7.08, 27.93], [4.76, 4.7, 28.16], [-0.0, 4.72, 6.61], [-2.37, 2.36, 6.75], [2.36, 4.72, 9.13], [-0.0, 7.08, 9.14], [-0.0, 4.72, 9.07], [-2.36, 2.36, 11.45], [0.0, 4.72, 11.82], [-2.36, 2.36, 14.68], [0.0, 4.72, 15.05], [0.0, 7.08, 17.37], [2.36, 4.72, 17.37], [-2.36, 2.36, 17.37], [0.0, 4.72, 19.69], [-2.36, 2.36, 20.06], [0.0, 4.72, 22.92], [-2.36, 2.36, 23.29], [2.36, 4.71, 25.58], [-4.7, 2.38, 25.54], [0.01, 4.73, 25.55], [-2.32, 2.39, 27.92], [0.02, 4.82, 28.21], [3.25, 5.15, 39.53], [-4.98, 8.65, 38.73], [-2.54, 1.5, 38.14], [-4.94, 8.62, 36.89], [-2.51, 1.47, 36.23], [3.46, 4.94, 35.6], [-2.43, 1.39, 34.32], [3.54, 4.86, 33.72], [-4.65, 8.35, 33.12], [3.58, 4.82, 31.82], [-0.54, 1.78, 31.13], [-2.21, 1.06, 30.45], [-5.6, 6.92, 39.53], [-4.39, 5.7, 38.73], [2.77, 3.27, 38.14], [-4.35, 5.67, 36.89], [2.8, 3.24, 36.23], [-5.39, 6.71, 35.6], [2.87, 3.16, 34.33], [-5.33, 6.62, 33.72], [-4.08, 5.38, 33.11], [-5.28, 6.58, 31.82], [-4.57, 8.29, 31.31], [-6.2, 7.72, 30.52], [0.3, 5.74, 39.53], [1.52, 4.52, 38.73], [-0.77, 6.81, 38.14], [1.55, 4.49, 36.89], [-0.74, 6.78, 36.23], [0.51, 5.53, 35.6], [-0.65, 6.69, 34.32], [0.6, 5.44, 33.7], [1.84, 4.2, 33.03], [0.66, 5.41, 31.78], [-3.43, 2.38, 31.01], [-0.43, 6.36, 30.3], [0.89, 2.79, 39.53], [-7.34, 6.29, 38.73], [-0.18, 3.86, 38.14], [-7.3, 6.26, 36.89], [-0.15, 3.83, 36.23], [1.1, 2.58, 35.6], [-0.08, 3.74, 34.33], [1.17, 2.5, 33.67], [-7.02, 5.99, 32.98], [1.2, 2.43, 31.69], [1.91, 4.12, 31.16], [0.12, 3.62, 30.32], [-7.96, 4.56, 39.53], [-6.75, 3.34, 38.73], [0.41, 0.91, 38.14], [-1.99, 8.03, 36.89], [0.44, 0.88, 36.23], [-7.76, 4.35, 35.6], [0.53, 0.8, 34.33], [-7.65, 4.27, 33.69], [-1.7, 7.75, 32.98], [-7.56, 4.25, 31.73], [-6.95, 5.97, 31.03], [-8.78, 5.24, 30.33], [-2.65, 6.33, 39.53], [-1.43, 5.11, 38.73], [-3.72, 7.4, 38.14], [-1.4, 5.08, 36.89], [-3.7, 7.37, 36.23], [-2.44, 6.12, 35.6], [-3.61, 7.3, 34.34], [-2.36, 6.06, 33.71], [-1.12, 4.8, 33.08], [-2.3, 6.02, 31.78], [-1.66, 7.68, 31.0], [-3.47, 7.02, 30.51], [-2.06, 3.38, 39.53], [-0.84, 2.16, 38.73], [-3.13, 4.45, 38.14], [-0.81, 2.13, 36.89], [-3.1, 4.42, 36.23], [-1.85, 3.17, 35.6], [-3.02, 4.34, 34.34], [-1.79, 3.08, 33.69], [-0.55, 1.84, 33.01], [-1.76, 3.04, 31.73], [-1.06, 4.76, 31.26], [-2.83, 4.22, 30.37], [-5.01, 3.97, 39.53], [-3.8, 2.75, 38.73], [-6.09, 5.04, 38.14], [-3.76, 2.72, 36.89], [-6.06, 5.01, 36.23], [-4.8, 3.76, 35.6], [-5.96, 4.92, 34.32], [-4.72, 3.65, 33.69], [-3.48, 2.41, 32.97], [-4.69, 3.59, 31.75], [-4.01, 5.33, 31.3], [-5.65, 4.76, 30.31]], "largest_force_eV_per_A": 0.032}, "run_times": ["structure search with the learned potential PET-MAD and D3 (159 atoms): 196 s on 16 vCPUs (AMD EPYC).", "r²SCAN+rVV10 potentials and edges of a bulk crystal in our DFT code (7 atoms): 9 s on 16 vCPUs (Intel Xeon).", "HSE06 band edges of a bulk crystal in our DFT code (7 atoms): 7 s on 16 vCPUs (AMD EPYC).", "r²SCAN+rVV10 relaxation of a slab in our DFT code, 3 runs (63 to 159 atoms): 64 to 371 s each on 16 vCPUs (AMD EPYC, Intel Xeon).", "r²SCAN+rVV10 single point of a slab in our DFT code, 3 runs (63 to 159 atoms): 62 to 470 s each on 16 vCPUs (Intel Xeon)."]}